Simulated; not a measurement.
{"series": "Wet etching by water, helped by HF, with 3 further water molecules: Si(NH₂)₃ bound to N", "what_changes": "the group that leaves", "about": "These values are gathered from the members' own records, and the series may have further members that aren't given here. A pair of members is compared in the methods that have both. The methods disagree on it if two put it in opposite orders, each by more than any stated margin, and it's otherwise too close to tell if one is within that margin. Signs are counted likewise. A percentage is null where the mean size is within the margin. Agreement between methods doesn't show that they're right.", "quantities": [{"quantity": "the free-energy barrier at 25 °C, in kJ/mol, as the largest rise from the separate reactants, their complex or an intermediate", "methods_and_checks": ["Each cluster is a free molecule, whose name gives the bond that breaks after a dash, or as atoms 1 and 2 of its SMILES, and one step's rate isn't a film's etch rate. The functionals' values are def2-TZVPD single points by PySCF 2.15.1, in SMD water unless another continuum is named, on B3LYP-D4's structures, which a learned potential proposed, and with B3LYP-D4's vibrations. Any CCSD(T) is Psi4 1.11's DLPNO, with MP2's correction to the basis limit and ωB97M-V's solvation. The separate reactants are the cluster alone, and the etchant with its waters, each at 1 mol/L but for water, which is pure. Every method's barrier is along the path whose top is the lowest found by ωB97M-V, though it may start from a minimum beside that path, and every method's highest free energy is on that same path, which needn't be the lowest by the other methods. These calculations missed their check against measurements. ωB97M-V's barriers are 13 kJ/mol (17%) off on average for molecules in water, and order 49 of 53 clearly different pairs rightly, but its differences are about as far off as the measured ones are large. Against films' etch rates it's 27 kJ/mol (30%) off for Si, Ge and their compounds, and 44 (54%) too low for metals' oxides. It orders only 24 of 35 clear pairs of films rightly, and wrongly makes nitride faster than silica in dilute HF, and Ge slower than Si in H₂O₂.", "Water's own path also runs in such a bath, so a barrier above water's doesn't mean that this etchant slows the step."]}, {"quantity": "the path's highest free energy above the separate reactants at 25 °C, in kJ/mol", "methods_and_checks": ["Each cluster is a free molecule, whose name gives the bond that breaks after a dash, or as atoms 1 and 2 of its SMILES, and one step's rate isn't a film's etch rate. The functionals' values are def2-TZVPD single points by PySCF 2.15.1, in SMD water unless another continuum is named, on B3LYP-D4's structures, which a learned potential proposed, and with B3LYP-D4's vibrations. Any CCSD(T) is Psi4 1.11's DLPNO, with MP2's correction to the basis limit and ωB97M-V's solvation. The separate reactants are the cluster alone, and the etchant with its waters, each at 1 mol/L but for water, which is pure. Every method's barrier is along the path whose top is the lowest found by ωB97M-V, though it may start from a minimum beside that path, and every method's highest free energy is on that same path, which needn't be the lowest by the other methods. These calculations missed their check against measurements. ωB97M-V's barriers are 13 kJ/mol (17%) off on average for molecules in water, and order 49 of 53 clearly different pairs rightly, but its differences are about as far off as the measured ones are large. Against films' etch rates it's 27 kJ/mol (30%) off for Si, Ge and their compounds, and 44 (54%) too low for metals' oxides. It orders only 24 of 35 clear pairs of films rightly, and wrongly makes nitride faster than silica in dilute HF, and Ge slower than Si in H₂O₂.", "Water's own path also runs in such a bath, so a barrier above water's doesn't mean that this etchant slows the step."], "members": [{"member": "Si(NH₂)₃–NH₂", "ωB97M-V": 19.4, "PBE0-D3(BJ)": 22.6, "r²SCAN-D4": 15.4, "LC-ωPBE-D3(BJ)": 20.2, "CCSD(T)": 29.0, "ωB97M-V in C-PCM": 34.8}, {"member": "Si(NH₂)₃–NHSiH₃", "ωB97M-V": 26.1, "PBE0-D3(BJ)": 25.7, "r²SCAN-D4": 20.5, "LC-ωPBE-D3(BJ)": 24.4, "ωB97M-V in C-PCM": 34.3}, {"member": "Si(NH₂)₃–N(SiH₃)₂", "ωB97M-V": 31.7, "PBE0-D3(BJ)": 29.5, "r²SCAN-D4": 26.8, "LC-ωPBE-D3(BJ)": 26.8, "ωB97M-V in C-PCM": 40.1}], "agreement": {"margin": 4.0, "all methods": {"on_each_member's_sign": {"agree": 3, "disagree": 0}, "on_each_pair's_order": {"agree": 1, "disagree": 0, "too_close_to_tell": 2}}, "PBE0-D3(BJ) against ωB97M-V": {"on_each_member's_sign": {"agree": 3, "disagree": 0}, "on_each_pair's_order": {"agree": 1, "disagree": 0, "too_close_to_tell": 2}, "mean_difference": 0.2, "mean_absolute_difference_as_percent_of_the_mean_size": 7.5, "mean_absolute_difference_in_changes_between_members_as_percent_of_their_mean_size": 43.9}, "r²SCAN-D4 against ωB97M-V": {"on_each_member's_sign": {"agree": 3, "disagree": 0}, "on_each_pair's_order": {"agree": 3, "disagree": 0}, "mean_difference": -4.83, "mean_absolute_difference_as_percent_of_the_mean_size": 18.8, "mean_absolute_difference_in_changes_between_members_as_percent_of_their_mean_size": 13.0}, "LC-ωPBE-D3(BJ) against ωB97M-V": {"on_each_member's_sign": {"agree": 3, "disagree": 0}, "on_each_pair's_order": {"agree": 2, "disagree": 0, "too_close_to_tell": 1}, "mean_difference": -1.93, "mean_absolute_difference_as_percent_of_the_mean_size": 9.6, "mean_absolute_difference_in_changes_between_members_as_percent_of_their_mean_size": 46.3}, "ωB97M-V in C-PCM against ωB97M-V": {"on_each_member's_sign": {"agree": 3, "disagree": 0}, "on_each_pair's_order": {"agree": 2, "disagree": 0, "too_close_to_tell": 1}, "mean_difference": 10.7, "mean_absolute_difference_as_percent_of_the_mean_size": 41.5, "mean_absolute_difference_in_changes_between_members_as_percent_of_their_mean_size": 58.5}}}]}